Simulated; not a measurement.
{"formula": "Fr2S3", "space_group": "Cmc2_1", "property": "effective masses", "method": {"name": "r²SCAN+rVV10 without spin–orbit coupling or phonons, as the bare bands' conductivity masses, averaged over each edge's carriers at 300 K", "program": "The DFT code and BoltzTraP2 26.3.1"}, "notes": ["A carrier's mass is the harmonic mean over directions.", "The distance to the next band is the least at one k-point, among the states within 0.1 eV of the edge.", "Spin–orbit coupling on its heavy atoms can change the masses markedly.", "Coordinates of k are in the reciprocal axes of the conventional cell.", "The remaining notes are on the crystal's structure and ground state.", "Nearly all the compounds of Fr from which the hull is built are copies of like elements' compounds, so a missing competing phase is likelier than usual.", "The gap in r²SCAN+rVV10 is typically 20 to 30% too narrow, by our tests."], "caution": "Some of these results are doubtful; see the notes after them.", "structure": {"cell": {"a": 7.681, "b": 11.291, "c": 8.092}, "sites": [["Fr", "4a", 0, 0.0686, 0], ["Fr", "4a", 0, 0.3998, 0.2241], ["S", "4a", 0, 0.2924, 0.6951], ["S", "8b", 0.2189, 0.3321, 0.8377]], "relaxed_in": "r²SCAN+rVV10", "starting_structure": "a guess, made by putting other elements into another crystal's structure, with its cell estimated from like compounds, by learned potentials and a fit to DFT's volumes"}, "values": {"electron_mass_mₑ": 0.65, "electron_masses_by_direction_mₑ": {"along a": 0.37, "along c": 0.67, "along b": 2.3}, "electron_density_of_states_mass_mₑ": 0.81, "effective_density_of_conduction_states_at_300_K_per_cm3": 1.8e+19, "conduction_bottom_at": "zone-boundary point k = (0, 1, 0)", "distance_to_the_next_conduction_band_eV": 1.04, "hole_mass_mₑ": 7.0, "hole_masses_by_direction_mₑ": {"along c": 4.8, "along a": 6.2, "along b": 16}, "hole_density_of_states_mass_mₑ": 7.4, "effective_density_of_valence_states_at_300_K_per_cm3": 5.1e+20, "valence_top_at": "near k = (0.59, 0, 0)", "distance_to_the_next_valence_band_eV": 0.0}, "ground_state": {"method": "r²SCAN+rVV10", "program": "dft", "energy_above_hull_meV_per_atom": 0, "magnetic_order": "none"}, "notes_on_the_results": {"on_the_method": {"known_error": "We have no test on bands as narrow as its holes', whose masses depend strongly on the functional, and whose real carriers often hop as small polarons, while in our tests the electrons' masses of 12 semiconductors were 8% off HSE06's."}}, "run_times": {"this_property": ["r²SCAN+rVV10 single point with band energies, 2 runs (10 atoms, 36 k-points): 48 s (bands at 1 k-point) and 61 s (bands at 36 k-points) on 4 vCPUs (Intel Xeon).", "r²SCAN+rVV10 single point with band energies, 5 runs (10 atoms, 36 k-points): from 22 s (bands at 181 k-points) to 46 s (bands at 209 k-points) on 16 vCPUs, summing to 2.6 min.", "BoltzTraP2, band interpolation and Boltzmann transport (10 atoms, 3 bands, 426 irreducible k-points): 8 s on 4 vCPUs (Intel Xeon).", "Together these used 50 vCPU-minutes."]}}